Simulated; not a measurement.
{"reaction": "Si(CH3)4 + O → Si(CH2)(CH3)3 + OH", "what": "Abstraction in the gas: O takes H from C.", "about": "One reaction of two uncharged molecules in the gas. The first is a precursor for atomic layer or chemical vapour deposition, a fragment of one or the product of its earlier exchanges, and the other a co-reactant, etchant, by-product or radical that it may meet. Such reactions run where doses overlap, and are only analogues of those on a surface. The reaction was listed by rule, so the same pair may react faster in another way, and its molecules may never have been made. Each is taken as a monomer, though some, such as BH3 and many of Al's, dimerise. Formulas show which atoms are joined, and no multiple bonds.", "method": {"program": "PySCF 2.15.1, in Gaussian basis sets with density fitting. Elements beyond Kr have scalar-relativistic core potentials, and lighter ones no relativity.", "search": "The learned potential OrbMol-v2 searched each molecule's shapes, conformers and spins. It sought the path from random guesses with the bonds half made, and by drawing the free molecules together, and followed each saddle down on both sides. Isomers of one complex are taken to interconvert freely.", "structures": "The lowest few forms of each molecule and the lowest path's saddles were relaxed in ωB97X-D3(BJ), in def2-TZVP with def2-SVP on C and H. So were that path's intermediates, and the reactants' complex and the deepest one where the potential binds them by over 34 kJ/mol, in one whole spin. That functional also gave the harmonic vibrations (by finite differences), the dipoles, the Mayer bond orders and the Hirshfeld charges, whose free atoms are spherical, spin-restricted Hartree–Fock ones.", "energies": "Single points on those structures in def2-TZVPD, with no counterpoise correction. ωB97M-V is the main method, and each molecule has the spin that is lowest in it. Open shells are unrestricted, and so is a singlet saddle, pair's complex or molecule with a partly filled d shell, where ωB97X-D3(BJ) finds that lower. Those states were tested for stability only in that functional, from which the others start. The d⁰ molecules of Cr, Ru and Os were tested too, unless a doubt says otherwise, but are taken as open shells only where all four functionals prefer that by 8 kJ/mol or more, since exact exchange favours it. Other singlet molecules are restricted and untested. r²SCAN has no exact exchange, and usually puts barriers too low. Spin–orbit coupling is left out, but for the levels of free O, OH and halogen atoms, which are from separate first-order PBE0 runs in our DFT code.", "CCSD(T)": "On restricted Hartree–Fock orbitals with a frozen core, in def2-TZVPP, plus MP2's change on going to def2-QZVPP. It isn't extrapolated to a complete basis. Transition metals' outer s and p shells, and the d shells of Ga to Br and In to I, are correlated in these valence bases with no counterpoise correction, which overbinds their saddles and complexes (by up to 26 kJ/mol, or 39%, in a few tests in MP2).", "thermal_terms": "Ideal gases at 1 bar, of rigid rotors with unscaled harmonic vibrations, each in one conformer. The entropy of modes under about 100 cm⁻¹ is damped by Grimme's formula. All the methods share these terms.", "rates": "Transition-state theory from the free reactants over each saddle, with Eckart's tunnelling. That is in series with their meeting, as hard spheres 5 Å across, and with the products' parting, by detailed balance with such a meeting (or for a single product, with its falling apart at kT/h). They're forward rates, in the limit of high pressure, with any complex in a steady state. An error of 10 kJ/mol changes one eightfold at 300 °C. The shared entropies' error can be tenfold too, and isn't in the spread."}, "known_errors": ["Against measurements on small molecules, ωB97M-V missed three of our five marks. Its reaction enthalpies are off by 7 kJ/mol on average (8%) in 27 cases with no transition metal, which passed, and by 20 (24%) in 14 with one, which missed. Its 16 rates of abstraction are off threefold on average, which passed. Its 12 other rates are off twentyfold, and their changes between like cases by 106%, which missed. The worst are its only two of transition metals: Ti(NMe2)4 with NH3 is ten million times too slow, for no known reason, and Fe(CO)4 with H2, which changes spin, 20,000 times too fast. Its 20 activation energies are off by 7 kJ/mol (42%), which missed. In that order CCSD(T), which lacks that Ti case, is off by 6%, 16%, elevenfold, eightfold and 21%. Four more cases have no calculated rate. Nearly all the rates are of silanes and germanes, and none is of Mo, W, Ru, Rh or Ir, nor of an exchange between centres, a silylation, an addition to an oxo or a transfer of O.", "In 47 random cases with a rate, most of them small, a separate search from other random starts gave one over ten times higher in 1 (2%), by 300,000 times, and over ten times lower in 2.", "DFT refines only the potential's lowest saddle for a stage, unless that fails. "], "molecules": {"Si(CH3)4": {"spin": "singlet", "reacting_bonds": ["C–H 1.10 Å, order 0.93"], "charges_e": ["C -0.24"], "dipole_D": 0.0, "symmetry_number": 12}, "O": {"spin": "triplet", "dipole_D": 0.0, "symmetry_number": 1}, "Si(CH2)(CH3)3": {"spin": "doublet", "dipole_D": 0.05, "symmetry_number": 1}, "OH": {"spin": "doublet", "reacting_bonds": ["O–H 0.98 Å, order 0.99"], "charges_e": ["O -0.17"], "dipole_D": 1.75, "symmetry_number": 1}}, "reaction_enthalpy_at_298_K_kJ_mol": {"ωB97M-V": -4.9, "PW6B95-D3(BJ)": -4.1, "PBE0-D3(BJ)": -11.1, "r²SCAN-D4": -29.1, "CCSD(T)": -2.4, "range": "26.7 kJ/mol, 259% of their mean size", "signs": "agree"}, "of_which_zero_point_kJ_mol": -14.2, "reaction_entropy_at_298_K_J_mol_K": 55.4, "ωB97M-V_reaction_free_energy_at_1_bar_kJ_mol": {"100 °C": -25.4, "200 °C": -30.7, "300 °C": -36.0, "400 °C": -41.4}, "paths": [{"whole_spin": "triplet", "tries": 264, "path": "The lowest found. A lower one may exist.", "stages": [{"saddle_between": "the reactants' complex and the products' complex, by descents on the potential, whose saddle is like this one", "imaginary_mode_cm-1": "1500i", "enthalpy_over_the_free_reactants_at_298_K_kJ_mol": {"ωB97M-V": 15.9, "PW6B95-D3(BJ)": 6.4, "PBE0-D3(BJ)": -2.1, "r²SCAN-D4": -23.6, "CCSD(T)": 28.7, "range": "52.3 kJ/mol, 341% of their mean size", "signs": "differ"}, "of_which_zero_point_kJ_mol": -15.7, "entropy_at_298_K_J_mol_K": -97.0, "parting": ["C–H 1.29 Å, order 0.56"], "forming": ["O–H 1.24 Å, order 0.48"], "charge_on_the_first_reactants_atoms_e": 0.14, "spin_on_them": 0.55, "structure_Å": "C 0.00 0.00 0.00; H 0.59 0.02 -0.93; H -0.19 1.04 0.31; H 0.62 -0.48 0.78; Si -1.61 -0.92 -0.24; C -1.29 -2.67 -0.81; H -0.72 -2.68 -1.75; H -2.23 -3.22 -0.97; H -0.70 -3.22 -0.05; C -2.61 -0.03 -1.56; H -3.65 -0.36 -1.72; H -2.11 0.19 -2.51; H -2.76 1.14 -1.05; C -2.60 -0.92 1.35; H -3.56 -1.45 1.22; H -2.82 0.11 1.67; H -2.05 -1.43 2.16; O -2.91 2.27 -0.57"}], "lowest_complexes_found": [{"what": "the reactants' complex", "enthalpy_over_the_free_reactants_at_298_K_kJ_mol": {"ωB97M-V": -2.0, "PW6B95-D3(BJ)": -3.2, "PBE0-D3(BJ)": -2.5, "r²SCAN-D4": -2.6, "range": "1.2 kJ/mol, of values near zero", "signs": "too near zero to tell"}, "entropy_at_298_K_J_mol_K": -84.7, "parting": ["C–H 1.10 Å, order 0.93"], "forming": ["O–H 2.61 Å, order 0.00"], "charge_on_the_first_reactants_atoms_e": -0.03, "spin_on_them": 0.03}]}], "rates": {"°C": [100, 200, 300, 400], "log10_rate_constant_cm3_per_molecule_and_s": {"ωB97M-V": [-13.2, -12.8, -12.5, -12.2], "PW6B95-D3(BJ)": [-11.9, -11.8, -11.6, -11.5], "PBE0-D3(BJ)": [-11.3, -11.2, -11.2, -11.1], "r²SCAN-D4": [-9.3, -9.3, -9.4, -9.6], "CCSD(T)": [-14.9, -14.2, -13.6, -13.2], "range": [5.6, 4.9, 4.2, 3.6]}, "ωB97M-V_log10_chance_per_collision": [-3.9, -3.6, -3.3, -3.1], "ωB97M-V_limited_at_300_°C_by": "a saddle", "ωB97M-V_tunnelling_factor_at_the_highest_saddle": [3.9, 2.4, 1.9, 1.6]}, "run_times": ["search over shapes, conformers and spins, with the learned potential OrbMol-v2, 3 runs (2 to 17 atoms): 9 to 30 s each on 4 vCPUs (AMD EPYC, Intel Xeon).", "ωB97X-D3(BJ) relaxations and vibrations, and single points in four functionals, in PySCF (17 atoms): 282 s on 8 vCPUs (AMD EPYC).", "ωB97X-D3(BJ) relaxations and vibrations, and single points in four functionals, in PySCF, 3 runs (1 to 16 atoms): 5 to 854 s each on 4 vCPUs (AMD EPYC).", "search for a reaction's path, with the learned potential OrbMol-v2, 2 runs (18 atoms): 357 to 622 s each on 16 vCPUs (AMD EPYC).", "ωB97X-D3(BJ) saddle search and vibrations, and single points in four functionals, in PySCF (18 atoms): 921 s on 8 vCPUs (Intel Xeon).", "ωB97X-D3(BJ) relaxation of a complex, its vibrations, and single points in four functionals, in PySCF (18 atoms): 891 s on 8 vCPUs (Intel Xeon).", "CCSD(T) in a triple-zeta basis, and MP2 in that and a quadruple-zeta one, in PySCF (18 atoms): 6,617 s on 32 vCPUs (AMD EPYC).", "CCSD(T) in a triple-zeta basis, and MP2 in that and a quadruple-zeta one, in PySCF, 2 runs (16 to 17 atoms): 1,135 to 2,782 s each on 16 vCPUs (AMD EPYC).", "CCSD(T) in a triple-zeta basis, and MP2 in that and a quadruple-zeta one, in PySCF, 2 runs (1 to 2 atoms): 5 s each on 4 vCPUs (AMD EPYC)."]}